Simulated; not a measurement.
{"formula": "Ba4SrBi3O12", "space_group": "C2/m", "property": "plasma frequency and Fermi velocity", "method": {"name": "r²SCAN", "program": "The DFT code and BoltzTraP2 26.3.1", "known_error": "In our tests on 28 metals, its plasma frequencies missed the measured ones by 13% in the median and were mostly too high, most of all in the magnets Fe and FeSn, at 1.7 and 2.6 times the measured."}, "notes": ["BoltzTraP2 interpolated the bands from 457 irreducible k-points. The sums over the Fermi surface are at 300 K, without spin–orbit coupling. The plasma frequency is Drude's, unscreened. All electrons are taken to have one mean free path λ, which isn't calculated. Correlations that make electrons heavier are left out."], "caution": "Some of these results are doubtful; see the notes after them.", "values": {"plasma_frequency_eV": 1.83, "rms_fermi_velocity_1e5_m_per_s": 6.06, "resistivity_times_mean_free_path_1e-16_ohm_m2": 89.0, "lowest_plasma_frequency_eV": 0.12, "highest_plasma_frequency_eV": 2.29, "resistivity_times_mean_free_path_along_best_axis_1e-16_ohm_m2": 57.3, "resistivity_times_mean_free_path_along_worst_axis_1e-16_ohm_m2": null}, "structure": {"cell": {"a": 10.691, "b": 6.12, "c": 10.652, "beta": 108.66}, "sites": [["Ba", "4i", 0.1294, 0, 0.3736], ["Ba", "4i", 0.3721, 0, 0.121], ["Sr", "2a", 0, 0, 0], ["Bi", "2d", 0, 0.5, 0.5], ["Bi", "4i", 0.2443, 0, 0.7469], ["O", "4i", 0.0918, 0, 0.824], ["O", "4i", 0.4009, 0, 0.6525], ["O", "8j", 0.1406, 0.2468, 0.6025], ["O", "8j", 0.1583, 0.2601, 0.1234]], "relaxed_in": "r²SCAN", "starting_structure": "a guess, made by putting other elements into another crystal's structure, and relaxing or resizing it with learned potentials"}, "ground_state": {"method": "r²SCAN", "program": "dft", "energy_above_hull_meV_per_atom": 0, "magnetic_order": "none"}, "notes_on_the_results": {"notes": ["The plasma frequency is 2.29 eV along b, 2.18 along a and 0.12 normal to the ab plane, with a root mean square of 1.83. On their own k-mesh, these sums have 0.058 states per eV and atom at the Fermi level.", "The resistivity times λ is 57.3 × 10⁻¹⁶ Ω m² along b, 61.7 along a and 22000 normal to the ab plane, with a harmonic mean of 89.0. A product of over 999 isn't given as a value, since it is only rough, and the k-mesh's noise can make it far too low.", "A plasma frequency under 0.2 eV may be mostly the k-mesh's noise.", "The remaining notes are on the crystal's structure and ground state.", "Learned potentials relaxed some other structures of this formula and put them higher, and DFT didn't calculate them, so one may still be lower.", "By the formula's charges, its Bi has a partly filled s shell, so in the real crystal those ions may split into two valences and open a gap. In our tests BaBiO₃, SrBiO₃ and BiO₂ were metals with one Bi site, but had gaps in lower forms with two."]}, "run_times": {"this_property": ["r²SCAN single point with band energies, 5 runs (20 atoms, 160 k-points): from 10 s (bands at 69 k-points) to 87 s (bands at 320 k-points) on 16 vCPUs, summing to 2.9 min.", "BoltzTraP2, band interpolation and Boltzmann transport, 3 runs (20 atoms, 1 band): from 2 s (69 irreducible k-points) to 5 s (457 irreducible k-points) on 4 vCPUs (Intel Xeon), summing to 9 s.", "Together these used 46 vCPU-minutes."]}}